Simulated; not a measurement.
{"reaction": "AlH(CH3CH(CH3)O)(CH3) + SiH4 → AlH2(CH3CH(CH3)O) + SiH3CH3", "what": "Exchange of ligands in the gas: CH3 on Al changes places with H on the Si of SiH4.", "abbreviations": {"CH3CH(CH3)O": "isopropoxide"}, "about": "One reaction of two uncharged molecules in the gas. The first is a precursor for atomic layer or chemical vapour deposition, a fragment of one or the product of its earlier exchanges, and the other a co-reactant, etchant, by-product or radical that it may meet. Such reactions run where doses overlap, and are only analogues of those on a surface. The reaction was listed by rule, so the same pair may react faster in another way, and its molecules may never have been made. Each is taken as a monomer, though some, such as BH3 and many of Al's, dimerise. Formulas show which atoms are joined, and no multiple bonds.", "method": {"program": "PySCF 2.15.1, in Gaussian basis sets with density fitting. Elements beyond Kr have scalar-relativistic core potentials, and lighter ones no relativity.", "search": "The learned potential OrbMol-v2 searched each molecule's shapes, conformers and spins. It sought the path from random guesses with the bonds half made, and by drawing the free molecules together, and followed each saddle down on both sides. Isomers of one complex are taken to interconvert freely.", "structures": "The lowest few forms of each molecule and the lowest path's saddles were relaxed in ωB97X-D3(BJ), in def2-TZVP with def2-SVP on C and H. So were that path's intermediates, and the reactants' complex and the deepest one where the potential binds them by over 34 kJ/mol, in one whole spin. That functional also gave the harmonic vibrations (by finite differences), the dipoles, the Mayer bond orders and the Hirshfeld charges, whose free atoms are spherical, spin-restricted Hartree–Fock ones.", "energies": "Single points on those structures in def2-TZVPD, with no counterpoise correction. ωB97M-V is the main method, and each molecule has the spin that is lowest in it. Open shells are unrestricted, and so is a singlet saddle, pair's complex or molecule with a partly filled d shell, where ωB97X-D3(BJ) finds that lower. Those states were tested for stability only in that functional, from which the others start. The d⁰ molecules of Cr, Ru and Os were tested too, unless a doubt says otherwise, but are taken as open shells only where all four functionals prefer that by 8 kJ/mol or more, since exact exchange favours it. Other singlet molecules are restricted and untested. r²SCAN has no exact exchange, and usually puts barriers too low. Spin–orbit coupling is left out, but for the levels of free O, OH and halogen atoms, which are from separate first-order PBE0 runs in our DFT code.", "CCSD(T)": "On restricted Hartree–Fock orbitals with a frozen core, in def2-TZVPP, plus MP2's change on going to def2-QZVPP. It isn't extrapolated to a complete basis. Transition metals' outer s and p shells, and the d shells of Ga to Br and In to I, are correlated in these valence bases with no counterpoise correction, which overbinds their saddles and complexes (by up to 26 kJ/mol, or 39%, in a few tests in MP2).", "thermal_terms": "Ideal gases at 1 bar, of rigid rotors with unscaled harmonic vibrations, each in one conformer. The entropy of modes under about 100 cm⁻¹ is damped by Grimme's formula. All the methods share these terms.", "rates": "Transition-state theory from the free reactants over each saddle, with Eckart's tunnelling. That is in series with their meeting, as hard spheres 5 Å across, and with the products' parting, by detailed balance with such a meeting (or for a single product, with its falling apart at kT/h). They're forward rates, in the limit of high pressure, with any complex in a steady state. An error of 10 kJ/mol changes one eightfold at 300 °C. The shared entropies' error can be tenfold too, and isn't in the spread."}, "known_errors": ["Against measurements on small molecules, ωB97M-V missed three of our five marks. Its reaction enthalpies are off by 7 kJ/mol on average (8%) in 27 cases with no transition metal, which passed, and by 20 (24%) in 14 with one, which missed. Its 16 rates of abstraction are off threefold on average, which passed. Its 12 other rates are off twentyfold, and their changes between like cases by 106%, which missed. The worst are its only two of transition metals: Ti(NMe2)4 with NH3 is ten million times too slow, for no known reason, and Fe(CO)4 with H2, which changes spin, 20,000 times too fast. Its 20 activation energies are off by 7 kJ/mol (42%), which missed. In that order CCSD(T), which lacks that Ti case, is off by 6%, 16%, elevenfold, eightfold and 21%. Four more cases have no calculated rate. Nearly all the rates are of silanes and germanes, and none is of Mo, W, Ru, Rh or Ir, nor of an exchange between centres, a silylation, an addition to an oxo or a transfer of O.", "In 47 random cases with a rate, most of them small, a separate search from other random starts gave one over ten times higher in 1 (2%), by 300,000 times, and over ten times lower in 2.", "DFT refines only the potential's lowest saddle for a stage, unless that fails. "], "molecules": {"AlH(CH3CH(CH3)O)(CH3)": {"spin": "singlet", "reacting_bonds": ["Al–C 1.94 Å, order 1.09"], "charges_e": ["Al +0.58"], "dipole_D": 0.26, "symmetry_number": 1}, "SiH4": {"spin": "singlet", "reacting_bonds": ["Si–H 1.48 Å, order 0.96"], "charges_e": ["Si +0.29"], "dipole_D": 0.0, "symmetry_number": 12}, "AlH2(CH3CH(CH3)O)": {"spin": "singlet", "reacting_bonds": ["Al–H 1.58 Å, order 0.96"], "charges_e": ["Al +0.55"], "dipole_D": 1.07, "symmetry_number": 1}, "SiH3CH3": {"spin": "singlet", "reacting_bonds": ["Si–C 1.87 Å, order 1.10"], "charges_e": ["Si +0.31"], "dipole_D": 0.83, "symmetry_number": 3}}, "reaction_enthalpy_at_298_K_kJ_mol": {"ωB97M-V": 6.7, "PW6B95-D3(BJ)": 6.9, "PBE0-D3(BJ)": 6.3, "r²SCAN-D4": 8.0, "CCSD(T)": 6.9, "range": "1.7 kJ/mol, of values near zero", "signs": "agree"}, "of_which_zero_point_kJ_mol": 2.6, "reaction_entropy_at_298_K_J_mol_K": 9.5, "ωB97M-V_reaction_free_energy_at_1_bar_kJ_mol": {"100 °C": 2.5, "200 °C": 0.6, "300 °C": -1.5, "400 °C": -3.7}, "paths": [{"whole_spin": "singlet", "tries": 208, "path": "The lowest found. A lower one may exist.", "stages": [{"saddle_between": "the reactants' complex and the products' complex, by descents on the potential, whose saddle is like this one", "imaginary_mode_cm-1": "382i", "enthalpy_over_the_free_reactants_at_298_K_kJ_mol": {"ωB97M-V": 108.0, "PW6B95-D3(BJ)": 96.6, "PBE0-D3(BJ)": 91.9, "r²SCAN-D4": 92.9, "CCSD(T)": 110.9, "range": "19.0 kJ/mol, 19% of their mean size", "signs": "agree"}, "of_which_zero_point_kJ_mol": 12.9, "entropy_at_298_K_J_mol_K": -167.1, "parting": ["Al–C 2.08 Å, order 0.62", "Si–H 1.68 Å, order 0.45"], "forming": ["Al–H 1.67 Å, order 0.45", "Si–C 2.23 Å, order 0.54"], "other_bonds_between_the_two": ["Al–Si 2.62 Å, order 0.33"], "charge_on_the_first_reactants_atoms_e": 0.03, "structure_Å": "Al 0.00 0.00 0.00; C -1.17 0.85 1.49; H -1.02 1.76 2.08; H -1.97 0.25 1.94; H -1.60 1.24 0.53; C 1.18 3.44 -1.70; H 1.53 3.07 -2.68; H 0.10 3.67 -1.78; H 1.72 4.37 -1.47; C 1.42 2.38 -0.63; H 1.06 2.78 0.34; C 2.90 2.04 -0.49; H 3.29 1.63 -1.44; H 3.05 1.28 0.29; H 3.49 2.93 -0.22; O 0.68 1.22 -0.96; H -0.78 -1.21 -0.63; Si 0.61 0.02 2.54; H 1.55 1.17 2.49; H -0.33 0.24 3.68; H 1.30 -1.21 3.04; H 1.13 -0.60 1.07"}]}], "rates": {"°C": [100, 200, 300, 400], "log10_rate_constant_cm3_per_molecule_and_s": {"ωB97M-V": [-30.2, -26.8, -24.6, -23.0], "PW6B95-D3(BJ)": [-28.6, -25.6, -23.5, -22.1], "PBE0-D3(BJ)": [-27.9, -25.0, -23.1, -21.7], "r²SCAN-D4": [-28.1, -25.1, -23.2, -21.8], "CCSD(T)": [-30.6, -27.1, -24.8, -23.2], "range": [2.7, 2.1, 1.7, 1.5]}, "ωB97M-V_log10_chance_per_collision": [-20.8, -17.5, -15.3, -13.7], "ωB97M-V_limited_at_300_°C_by": "a saddle", "ωB97M-V_tunnelling_factor_at_the_highest_saddle": [1.1, 1.1, 1.0, 1.0]}, "run_times": ["search over shapes, conformers and spins, with the learned potential OrbMol-v2, 4 runs (5 to 17 atoms): 13 to 61 s each on 4 vCPUs (AMD EPYC, Intel Xeon).", "ωB97X-D3(BJ) relaxations and vibrations, and single points in four functionals, in PySCF, 2 runs (14 to 17 atoms): 294 to 554 s each on 8 vCPUs (AMD EPYC).", "ωB97X-D3(BJ) relaxations and vibrations, and single points in four functionals, in PySCF, 2 runs (5 to 8 atoms): 24 to 72 s each on 4 vCPUs (AMD EPYC).", "search for a reaction's path, with the learned potential OrbMol-v2, 2 runs (22 atoms): 905 to 937 s each on 16 vCPUs (AMD EPYC).", "ωB97X-D3(BJ) saddle search and vibrations, and single points in four functionals, in PySCF (22 atoms): 1,348 s on 8 vCPUs (AMD EPYC).", "CCSD(T) in a triple-zeta basis, and MP2 in that and a quadruple-zeta one, in PySCF (22 atoms): 2,215 s on 32 vCPUs (AMD EPYC).", "CCSD(T) in a triple-zeta basis, and MP2 in that and a quadruple-zeta one, in PySCF (17 atoms): 1,003 s on 16 vCPUs (AMD EPYC).", "CCSD(T) in a triple-zeta basis, and MP2 in that and a quadruple-zeta one, in PySCF, 2 runs (5 to 8 atoms): 38 to 39 s each on 4 vCPUs (AMD EPYC).", "CCSD(T) in a triple-zeta basis, and MP2 in that and a quadruple-zeta one, in PySCF (14 atoms): 647 s on 8 vCPUs (Intel Xeon)."]}